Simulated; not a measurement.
{"formula": "Mg3HgPo4", "space_group": "P-43m", "property": "band gap", "method": {"name": "HSE06, without phonons or spin–orbit coupling, but for the values that name the coupling", "program": "dft", "known_error": "We have no test against measurement on compounds of Po or At, and in our tests on 56 of Tl, Pb or Bi, HSE06 without spin–orbit coupling missed the measured gap by 0.5 eV on average, and was usually too wide."}, "notes": ["The change that spin–orbit coupling makes to the gap is from HSE06 made self-consistent with it.", "The gap with the coupling is the one to compare with measurement.", "In our tests on 16 gaps under 4 eV, HSE06 with the coupling was 0.2 eV narrower than measured on average, and it can be 1 eV narrower in an ionic crystal.", "The remaining notes are on the crystal's structure and ground state.", "Nearly all the compounds of Po from which the hull is built are copies of like elements' compounds, so a missing competing phase is likelier than usual."], "caution": "Some of these results are doubtful; see the notes after them.", "values": {"band_gap_eV": 0.89, "gap_type": "direct", "valence_top_at": "Γ", "conduction_bottom_at": "Γ", "least_direct_gap_eV": 0.89, "band_gap_with_spin_orbit_eV": 0.1, "least_direct_gap_with_spin_orbit_eV": 0.1}, "structure": {"cell": {"a": 6.653}, "sites": [["Mg", "3c", 0, 0.5, 0.5], ["Hg", "1a", 0, 0, 0], ["Po", "4e", 0.2539, 0.2539, 0.2539]], "relaxed_in": "r²SCAN+rVV10", "starting_structure": "a guess, made by putting other elements into another crystal's structure, with its cell estimated from like compounds, by learned potentials and a fit to DFT's volumes"}, "ground_state": {"method": "r²SCAN+rVV10", "program": "dft", "energy_above_hull_meV_per_atom": 21, "band_gap_eV": 0.64, "band_gap_with_spin_orbit_eV": 0.0, "magnetic_order": "none"}, "notes_on_the_results": {"notes": ["In so narrow a gap the coupling may have inverted the bands, which this calculation doesn't check."]}, "run_times": {"this_property": ["HSE06 single point with band energies (8 atoms, 54 k-points, bands at 1 k-point): 58 s on 16 vCPUs (Intel Xeon).", "HSE06+SOC single point (8 atoms, 54 k-points): 4.4 min on 16 vCPUs (Intel Xeon).", "HSE06+SOC single point with band energies, 3 runs (8 atoms, 54 k-points, bands at 2 k-points): 5.8 to 7.0 min each on 32 vCPUs (Intel Xeon), summing to 19 min.", "Together these used 11 vCPU-hours."]}}